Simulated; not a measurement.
{"material": "R-3m Al₄C₃(0001) on Pn-3m Cu₂O(111)", "family": "junctions of semiconductors and insulators", "design": {"substrate": "Cu2O", "film": "Al4C3", "fit": 1}, "method": "One abrupt interface between two stoichiometric slabs in vacuum, at 0 K, with the film strained to the substrate. Each crystal was relaxed beforehand in r²SCAN+rVV10 in VASP. The learned potential PET-MAD ranked its faces and endings, and with D3 chose the arrangement, and but for a ferromagnet set the film's thinning and inner displacements and each slab's far face, which DFT holds as they are. r²SCAN+rVV10 in our DFT code (PAW, 480 eV, dipole correction) relaxed up to 6 Å on each side of the interface, and the same atoms of each slab alone, for up to three pairs of endings. The values are those of the pair with the highest work of separation less what its two cuts cost in the potential. Band edges are those of the unstrained bulk crystals in HSE06, plus any spin–orbit shift from r²SCAN in VASP, lined up by the atoms' potentials in each slab's middle, and followed to the interface along any field there.", "check_against_measurements": {"summary": "The valence offsets were compared with published measurements on 103 pairs, whatever face was measured, and the conduction offsets on 40, many of them derived from measured gaps. They were 0.91 and 0.93 eV off (root mean square). Half of the valence offsets were within 0.38 eV, but 19 missed by over 1 eV, and the worst by 3.9 eV. Sorted afterwards, those with a face that is said to be made neutral by a partly filled plane, or with a warning of a field, did no better than predicting no change, and those with a gap of over 6 eV were about 1.2 eV off. The work and the dipole are unchecked. About a fifth of the library was added after this comparison: most of its magnets, ordered alloys and semimetals, every crystal of over 24 atoms, and those with Pr, Nd or a noble gas.", "properties": {"valence offset": {"bar": "missed, with a mean error in a change of 0.92 eV, against a bar of 0.35 and 1.76 for predicting no change", "least_change_taken_as_resolved": "0.95 eV"}, "conduction offset": {"bar": "missed, with a mean error in a change of 0.70 eV, against a bar of 0.35 and 1.42 for predicting no change", "least_change_taken_as_resolved": "0.95 eV"}}}, "known_limit": "Our DFT code often warns that a k-mesh, which is shifted off Γ, lacks the crystal's symmetry. For 107 bulk crystals with that warning, the HSE06 gaps were within 0.1 eV of VASP's. Its effect on the slabs is untested.", "warnings": ["Nothing tests whether the two crystals would react, or whether this interface could be grown. Other faces, endings or oxygen contents can give very different values."], "substrate": {"formula": "Cu2O", "space_group": "Pn-3m", "lattice_lengths_A": [4.24, 4.24, 4.24], "face": "(111)", "cells_in_the_ending": 1, "outer_planes_before_relaxing": "O, Cu₄ at 0.6 Å, O at 1.2 Å, O at 2.4 Å", "hse06_gap_eV": 1.95, "spin_orbit_coupling_included": true, "bare_ionisation_energy_eV": 5.74, "bare_electron_affinity_eV": 3.78}, "film": {"formula": "Al4C3", "space_group": "R-3m", "lattice_lengths_A": [3.33, 3.33, 24.898], "face": "(0001)", "cells_in_the_ending": 1, "outer_planes_before_relaxing": "Al, C at 0.3 Å, Al at 2.2 Å", "hse06_gap_eV": 2.14, "spin_orbit_coupling_included": false, "bare_ionisation_energy_eV": 5.26, "bare_electron_affinity_eV": 3.12}, "fit": "3 cells of Al₄C₃(0001) on 1 of Cu₂O(111), with [1-100] along [10-1], in 31.1 Å² and 117 atoms; the film is strained by +3.9% and +3.9% in the plane and −0.9% along its normal", "values": {"valence_offset_eV": -0.42, "conduction_offset_eV": -0.23, "work_of_separation_J_per_m2": 1.67, "shortest_distance_across_A": 1.84, "interface_dipole_eV": -0.9, "alignment": "staggered (type II), with the lower conduction edge in Al₄C₃ and the higher valence edge in Cu₂O"}, "standard_errors": {}, "definitions": {"valence_offset_eV": "The film's valence edge less the substrate's.", "conduction_offset_eV": "The film's conduction edge less the substrate's.", "work_of_separation_J_per_m2": "The energy to part the interface into two relaxed slabs, with the film still strained.", "shortest_distance_across_A": "The shortest distance between an atom of the substrate and one of the film.", "interface_dipole_eV": "How far joining raises the film's levels against the substrate's, from where a common vacuum level puts them."}, "search": ["the learned potential PET-MAD, with D3's dispersion, relaxed 32 placings, and has a work of separation of 1.80 J/m² for this one", "Cu₂O ends, before relaxing and in one cell of its face, in O, Cu₄ at 0.6 Å, O at 1.2 Å, O at 2.4 Å", "Al₄C₃ ends, before relaxing and in one cell of its face, in Al, C at 0.3 Å, Al at 2.2 Å"], "other_endings": [], "bonding": "shortest distance across 1.84 Å (Al–O, the film's atom first); contacts within 1.17 times their covalent radii and 0.7 Å of both atoms' shortest: Al–O 3.2 per nm² at 1.84 Å, C–Cu 6.4 per nm² at 2.06 Å, Al–Cu 9.6 per nm² at 2.40–2.61 Å", "structure": {"cell_A": [[5.996, 0.0, 0.0], [-2.998, 5.193, 0.0], [0.0, 0.0, 60.48]], "symbols": "O Cu Cu Cu Cu O O Cu Cu Cu Cu O O Cu Cu Cu Cu O O Cu Cu Cu Cu O O Cu Cu Cu Cu O O Cu Cu Cu Cu O O Cu Cu Cu Cu O O Cu Cu Cu Cu O O Cu Cu Cu Cu O Al C Al C Al C Al Al C Al C Al C Al Al C Al C Al C Al Al C Al C Al C Al Al C Al C Al C Al Al C Al C Al C Al Al C Al C Al C Al Al C Al C Al C Al Al C Al C Al C Al", "substrate_atoms": 54, "positions_from_the_learned_potential_A": [[3.0, 1.24, 7.84], [0.07, 2.38, 8.73], [4.49, 0.47, 8.51], [1.52, 0.44, 8.5], [2.97, 2.92, 8.51], [3.0, 4.71, 9.0], [-0.02, 3.45, 10.29], [3.0, 4.97, 10.84], [1.47, 2.62, 10.96], [-1.5, 2.6, 10.95], [-0.01, 5.18, 10.87], [2.99, 1.71, 11.48], [0.0, 0.0, 12.67], [3.0, 1.73, 13.29], [-1.5, 4.33, 13.29], [1.5, 4.33, 13.29], [-0.0, 1.73, 13.29], [-0.0, 3.46, 13.9], [3.0, 1.73, 15.12], [-0.0, 3.46, 15.73], [4.5, 0.87, 15.73], [1.5, 0.87, 15.73], [3.0, 3.46, 15.73], [0.0, 0.0, 16.35], [0.0, 3.46, 17.57], [0.0, 0.0, 18.18], [1.5, 2.6, 18.18], [-1.5, 2.6, 18.18], [3.0, -0.0, 18.18], [3.0, 1.73, 18.79], [0.0, 0.0, 20.02], [3.0, 1.73, 20.63], [-1.5, 4.33, 20.63], [1.5, 4.33, 20.63], [0.0, 1.73, 20.63], [0.0, 3.46, 21.24], [3.0, 1.73, 22.46], [0.0, 3.46, 23.08], [4.5, 0.87, 23.08], [1.5, 0.87, 23.08], [3.0, 3.46, 23.08], [3.0, 5.19, 23.63], [-0.0, 3.46, 24.9], [0.17, 0.24, 25.43], [1.56, 2.62, 25.5], [4.47, 2.59, 25.56], [3.02, 0.07, 25.43], [2.99, 1.74, 26.31], [0.26, 0.4, 27.25], [2.86, 1.17, 28.16], [-1.36, 4.35, 27.48], [1.76, 4.53, 27.35], [-0.64, 1.83, 28.32], [0.3, 3.62, 27.97], [2.53, 0.58, 52.64], [3.53, 2.31, 52.45], [3.54, 2.31, 50.51], [2.53, 0.58, 49.53], [1.54, 2.31, 48.56], [1.53, 2.31, 46.64], [2.53, 0.58, 46.33], [1.54, 2.31, 44.53], [2.54, 0.58, 44.21], [2.53, 0.58, 42.29], [1.54, 2.31, 41.31], [0.54, 0.58, 40.34], [0.54, 0.58, 38.42], [1.53, 2.31, 38.11], [0.54, 4.04, 36.3], [1.54, 2.31, 35.98], [1.56, 2.26, 34.08], [3.53, 2.29, 33.08], [2.59, 0.56, 32.05], [2.54, 0.6, 30.08], [0.56, 3.98, 29.76], [-0.46, 2.31, 52.64], [0.54, 4.04, 52.45], [0.54, 4.04, 50.51], [-0.46, 2.31, 49.53], [-1.46, 4.04, 48.56], [-1.46, 4.04, 46.64], [-0.46, 2.31, 46.33], [-1.46, 4.04, 44.53], [-0.46, 2.31, 44.21], [-0.46, 2.31, 42.29], [-1.46, 4.04, 41.31], [3.53, 2.31, 40.34], [3.53, 2.31, 38.42], [-1.46, 4.04, 38.11], [0.54, 0.58, 36.3], [-1.46, 4.04, 35.98], [-1.45, 4.07, 34.07], [0.51, 4.06, 33.09], [-0.45, 2.32, 32.17], [-0.47, 2.29, 30.27], [0.52, 0.53, 30.07], [2.53, 4.04, 52.64], [0.54, 0.57, 52.45], [0.54, 0.58, 50.51], [2.53, 4.04, 49.53], [4.54, 0.58, 48.56], [4.53, 0.58, 46.64], [2.53, 4.04, 46.33], [4.53, 0.58, 44.53], [2.54, 4.04, 44.21], [2.53, 4.04, 42.29], [4.53, 0.58, 41.31], [0.54, 4.04, 40.34], [0.54, 4.04, 38.42], [4.53, 0.58, 38.11], [3.53, 2.31, 36.3], [4.53, 0.58, 35.98], [4.49, 0.59, 34.08], [0.56, 0.58, 33.07], [2.48, 4.05, 32.17], [2.51, 4.05, 30.26], [3.54, 2.41, 30.09]], "relaxed_positions_A": [[3.0, 1.24, 7.84], [0.07, 2.38, 8.73], [4.49, 0.47, 8.51], [1.52, 0.44, 8.5], [2.97, 2.92, 8.51], [3.0, 4.71, 9.0], [-0.02, 3.45, 10.29], [3.0, 4.97, 10.84], [1.47, 2.62, 10.96], [-1.5, 2.6, 10.95], [-0.01, 5.18, 10.87], [2.99, 1.71, 11.48], [0.0, 0.0, 12.67], [3.0, 1.73, 13.29], [-1.5, 4.33, 13.29], [1.5, 4.33, 13.29], [0.0, 1.73, 13.29], [0.0, 3.46, 13.9], [3.0, 1.73, 15.12], [0.0, 3.46, 15.73], [4.5, 0.87, 15.73], [1.5, 0.87, 15.73], [3.0, 3.46, 15.73], [0.0, 0.0, 16.35], [0.0, 3.46, 17.57], [0.0, 0.0, 18.18], [1.5, 2.6, 18.18], [-1.5, 2.6, 18.18], [3.0, 0.0, 18.18], [3.0, 1.73, 18.79], [0.0, 0.0, 20.02], [3.0, 1.73, 20.63], [-1.5, 4.33, 20.63], [1.5, 4.33, 20.63], [0.0, 1.73, 20.63], [0.0, 3.46, 21.24], [3.0, 1.73, 22.46], [0.0, 3.46, 23.08], [4.5, 0.87, 23.08], [1.5, 0.87, 23.08], [3.0, 3.46, 23.08], [3.0, 5.19, 23.65], [0.01, 3.46, 24.9], [0.19, 0.25, 25.46], [1.56, 2.62, 25.51], [4.5, 2.57, 25.58], [3.03, 0.07, 25.42], [3.0, 1.74, 26.29], [0.33, 0.42, 27.29], [2.83, 1.17, 28.14], [-1.34, 4.3, 27.46], [1.81, 4.57, 27.37], [-0.68, 1.87, 28.26], [0.35, 3.65, 27.98], [2.51, 0.58, 52.67], [3.51, 2.31, 52.48], [3.52, 2.31, 50.54], [2.51, 0.58, 49.56], [1.52, 2.31, 48.59], [1.51, 2.31, 46.67], [2.51, 0.58, 46.36], [1.52, 2.31, 44.56], [2.52, 0.58, 44.24], [2.51, 0.58, 42.32], [1.52, 2.31, 41.34], [0.52, 0.58, 40.37], [0.52, 0.58, 38.45], [1.51, 2.31, 38.14], [0.52, 4.04, 36.33], [1.52, 2.31, 36.01], [1.55, 2.25, 34.1], [3.51, 2.29, 33.13], [2.55, 0.57, 32.05], [2.52, 0.6, 30.09], [0.54, 3.98, 29.78], [-0.48, 2.31, 52.67], [0.52, 4.04, 52.48], [0.52, 4.04, 50.54], [-0.48, 2.31, 49.56], [-1.48, 4.04, 48.59], [-1.48, 4.04, 46.67], [-0.48, 2.31, 46.36], [-1.48, 4.04, 44.56], [-0.48, 2.31, 44.24], [-0.48, 2.31, 42.32], [-1.48, 4.04, 41.34], [3.51, 2.31, 40.37], [3.51, 2.31, 38.45], [-1.48, 4.04, 38.14], [0.52, 0.58, 36.33], [-1.48, 4.04, 36.01], [-1.46, 4.08, 34.1], [0.49, 4.07, 33.12], [-0.47, 2.31, 32.16], [-0.49, 2.28, 30.27], [0.49, 0.53, 30.02], [2.51, 4.04, 52.67], [0.52, 0.57, 52.48], [0.52, 0.58, 50.54], [2.51, 4.04, 49.56], [4.52, 0.57, 48.59], [4.51, 0.58, 46.67], [2.51, 4.04, 46.36], [4.51, 0.58, 44.56], [2.52, 4.04, 44.24], [2.51, 4.04, 42.32], [4.51, 0.58, 41.34], [0.52, 4.04, 40.37], [0.52, 4.04, 38.45], [4.51, 0.58, 38.14], [3.51, 2.31, 36.33], [4.51, 0.58, 36.01], [4.47, 0.6, 34.11], [0.55, 0.59, 33.12], [2.47, 4.06, 32.18], [2.5, 4.05, 30.28], [3.52, 2.4, 30.08]], "largest_force_eV_per_A": 0.046}, "run_times": ["structure search with the learned potential PET-MAD and D3 (117 atoms): 308 s on 16 vCPUs (AMD EPYC).", "r²SCAN+rVV10 potentials and edges of a bulk crystal in our DFT code, 2 runs (6 to 7 atoms): 5 to 6 s each on 16 vCPUs (AMD EPYC).", "HSE06 band edges of a bulk crystal in our DFT code, 2 runs (6 to 7 atoms): 9 to 17 s each on 16 vCPUs (AMD EPYC).", "r²SCAN+rVV10 relaxation of a slab in our DFT code, 3 runs (54 to 117 atoms): 37 to 528 s each on 16 vCPUs (AMD EPYC).", "r²SCAN+rVV10 single point of a slab in our DFT code, 3 runs (54 to 117 atoms): 29 to 167 s each on 16 vCPUs (AMD EPYC, Intel Xeon)."]}